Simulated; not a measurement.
{"series": "Covers on the 0.64 nm (0001) film of Ru (hcp)", "what_changes": "the element on its upper face, at 7.9 atoms per nm²", "about": "These values are gathered from the members' own records, and the series may have further members that aren't given here. A pair of members is compared in the methods that have both. The methods disagree on it if two put it in opposite orders, each by more than any stated margin, and it's otherwise too close to tell if one is within that margin. Signs are counted likewise. A percentage is null where the mean size is within the margin. Agreement between methods doesn't show that they're right.", "quantities": [{"quantity": "the change in the ballistic conductance along [11-20], in % of the bare film's", "methods_and_checks": ["Plane-wave DFT in VASP, for perfect, free-standing cuts through the crystal, relaxed in r²SCAN, and scaled to each other method's lattice. The cover has one atom in every 2 repeats of the bare film, or 7.9 per nm². It's perfectly ordered, so it changes the bands but scatters nothing. Its atoms lie 2.7 Å apart, in rows that are 4.7 Å apart and run at 60° to [11-20] and 30° to [1-100]. Sizes are nominal. The ballistic conductance counts the open channels at 300 K, and isn't a resistivity. It hasn't been checked against measurements."], "members": [{"member": "Cl", "note": "Cl atoms this close in their rows probably repel one another, so they bind more weakly than in a sparser cover, and their overlap may be much of the change in conductance.", "r²SCAN": -14.0, "PBEsol": -13.0, "RPBE": -13.0}, {"member": "F", "r²SCAN": -14.0, "PBEsol": -14.0, "RPBE": -13.0}, {"member": "H", "r²SCAN": -14.0, "PBEsol": -14.0, "RPBE": -14.0}, {"member": "N", "r²SCAN": -18.0, "PBEsol": -16.0, "RPBE": -16.0}, {"member": "O", "r²SCAN": -27.0, "PBEsol": -25.0, "RPBE": -25.0}], "agreement": {"margin": 3.0, "all methods": {"on_each_member's_sign": {"agree": 5, "disagree": 0}, "on_each_pair's_order": {"agree": 4, "disagree": 0, "too_close_to_tell": 6}}, "PBEsol against r²SCAN": {"on_each_member's_sign": {"agree": 5, "disagree": 0}, "on_each_pair's_order": {"agree": 4, "disagree": 0, "too_close_to_tell": 6}, "mean_difference": 1.0, "mean_absolute_difference_as_percent_of_the_mean_size": 5.7, "mean_absolute_difference_in_changes_between_members_as_percent_of_their_mean_size": 20.0}, "RPBE against r²SCAN": {"on_each_member's_sign": {"agree": 5, "disagree": 0}, "on_each_pair's_order": {"agree": 4, "disagree": 0, "too_close_to_tell": 6}, "mean_difference": 1.2, "mean_absolute_difference_as_percent_of_the_mean_size": 6.9, "mean_absolute_difference_in_changes_between_members_as_percent_of_their_mean_size": 16.7}}}, {"quantity": "the change in the ballistic conductance along [1-100], in % of the bare film's", "methods_and_checks": ["Plane-wave DFT in VASP, for perfect, free-standing cuts through the crystal, relaxed in r²SCAN, and scaled to each other method's lattice. The cover has one atom in every 2 repeats of the bare film, or 7.9 per nm². It's perfectly ordered, so it changes the bands but scatters nothing. Its atoms lie 2.7 Å apart, in rows that are 4.7 Å apart and run at 60° to [11-20] and 30° to [1-100]. Sizes are nominal. The ballistic conductance counts the open channels at 300 K, and isn't a resistivity. It hasn't been checked against measurements."], "members": [{"member": "Cl", "note": "Cl atoms this close in their rows probably repel one another, so they bind more weakly than in a sparser cover, and their overlap may be much of the change in conductance.", "r²SCAN": -10.0, "PBEsol": -8.0, "RPBE": -9.0}, {"member": "F", "r²SCAN": -9.0, "PBEsol": -10.0, "RPBE": -9.0}, {"member": "H", "r²SCAN": -4.0, "PBEsol": -5.0, "RPBE": -4.0}, {"member": "N", "r²SCAN": -7.0, "PBEsol": -6.0, "RPBE": -6.0}, {"member": "O", "r²SCAN": -19.0, "PBEsol": -17.0, "RPBE": -17.0}], "agreement": {"margin": 3.0, "all methods": {"on_each_member's_sign": {"agree": 5, "disagree": 0}, "on_each_pair's_order": {"agree": 5, "disagree": 0, "too_close_to_tell": 5}}, "PBEsol against r²SCAN": {"on_each_member's_sign": {"agree": 5, "disagree": 0}, "on_each_pair's_order": {"agree": 5, "disagree": 0, "too_close_to_tell": 5}, "mean_difference": 0.6, "mean_absolute_difference_as_percent_of_the_mean_size": 14.3, "mean_absolute_difference_in_changes_between_members_as_percent_of_their_mean_size": 27.3}, "RPBE against r²SCAN": {"on_each_member's_sign": {"agree": 5, "disagree": 0}, "on_each_pair's_order": {"agree": 6, "disagree": 0, "too_close_to_tell": 4}, "mean_difference": 0.8, "mean_absolute_difference_as_percent_of_the_mean_size": 8.2, "mean_absolute_difference_in_changes_between_members_as_percent_of_their_mean_size": 15.2}}}]}